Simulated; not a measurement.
{"formula": "Sc7Ru2Se2", "space_group": "Imm2", "property": "magnetic ground state among collinear orders", "method": {"name": "r²SCAN", "program": "dft", "known_error": "On metals with no moment on V to Ni or in an f shell in our tests, it told rightly whether a magnet has a net moment or is an antiferromagnet in 4 of 7, gave moments to 7 of 18 that have no magnetic order, and made weak magnets' moments several times too large. Its competing phases and elements may have used any of our builds. Put on one zero, their energies agreed within 0.13 meV per atom in nine of ten, but about one magnetic run in fifty ended in another state."}, "notes": ["The moments are spins alone, and a site's is that within a sphere whose radius is about 0.4 of its atom's shortest bond.", "A label such as Sc1 counts that element's sites, in the structure's order."], "caution": "Some of these results are doubtful; see the notes after them.", "structure": {"cell": {"a": 3.678, "b": 14.144, "c": 8.525}, "sites": [["Sc", "2a", 0, 0, 0], ["Sc", "4d", 0, 0.1257, 0.4147], ["Sc", "4d", 0, 0.3173, 0.6313], ["Sc", "4d", 0, 0.3584, 0.2571], ["Ru", "4d", 0, 0.2367, 0.937], ["Se", "2a", 0, 0, 0.6622], ["Se", "2b", 0, 0.5, 0.7566]], "relaxed_in": "r²SCAN", "starting_structure": "a guess, made by putting other elements into another crystal's structure, and relaxing or resizing it with learned potentials"}, "values": {"magnetic_order": "ferromagnetic", "kind_of_order_is_decided_in_this_method": false, "net_moment_μB_per_formula_unit": 0.5, "magnetisation_T": 0.026, "site_moments_μB": {"Sc1": 0.08, "Sc4": 0.04}, "spin_polarisation_at_fermi_level_percent": -26, "list_of_orders": [{"order": "parallel spins", "energy_meV_per_magnetic_atom": 0}, {"order": "no moments", "energy_meV_per_magnetic_atom": 3.3}]}, "ground_state": {"method": "r²SCAN", "program": "dft", "energy_above_hull_meV_per_atom": 14}, "notes_on_the_results": {"notes": ["By their coarse meshes of k-points, the list's energies can be several meV off.", "The polarisation is averaged over about 0.1 eV, and is negative since it favours the minority spin.", "The magnetic order is undecided, since no order with opposed spins was tried. The values are for parallel spins. DFT often gives a metal weak moments that the real one lacks, so this one's may not be real.", "This is the lowest state found from two collinear starts. The list's distances and energies, per magnetic atom, are from rougher runs with fewer k-points, on the structure relaxed from parallel spins. With the two compared states relaxed and with the full k-points, the best other state lies 4.0 meV per magnetic atom higher. Most of the moment lies outside the spheres of the atoms that count as magnetic, so these energies aren't couplings between those atoms' spins. The atoms that count as magnetic here are 1/7 of the Sc."]}}